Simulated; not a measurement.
{"reaction": "GaF3 + HCl → GaClF2 + HF", "what": "Protolysis in the gas: the Cl of HCl takes the place of F on Ga, and that leaves with its H.", "about": "One reaction of two uncharged molecules in the gas. The first is a precursor for atomic layer or chemical vapour deposition, a fragment of one or the product of its earlier exchanges, and the other a co-reactant, etchant, by-product or radical that it may meet. Such reactions run where doses overlap, and are only analogues of those on a surface. The reaction was listed by rule, so the same pair may react faster in another way, and its molecules may never have been made. Each is taken as a monomer, though some, such as BH3 and many of Al's, dimerise. Formulas show which atoms are joined, and no multiple bonds.", "method": {"program": "PySCF 2.15.1, in Gaussian basis sets with density fitting. Elements beyond Kr have scalar-relativistic core potentials, and lighter ones no relativity.", "search": "The learned potential OrbMol-v2 searched each molecule's shapes, conformers and spins. It sought the path from random guesses with the bonds half made, and by drawing the free molecules together, and followed each saddle down on both sides. Isomers of one complex are taken to interconvert freely.", "structures": "The lowest few forms of each molecule and the lowest path's saddles were relaxed in ωB97X-D3(BJ), in def2-TZVP with def2-SVP on C and H. So were that path's intermediates, and the reactants' complex and the deepest one where the potential binds them by over 34 kJ/mol, in one whole spin. That functional also gave the harmonic vibrations (by finite differences), the dipoles, the Mayer bond orders and the Hirshfeld charges, whose free atoms are spherical, spin-restricted Hartree–Fock ones.", "energies": "Single points on those structures in def2-TZVPD, with no counterpoise correction. ωB97M-V is the main method, and each molecule has the spin that is lowest in it. Open shells are unrestricted, and so is a singlet saddle, pair's complex or molecule with a partly filled d shell, where ωB97X-D3(BJ) finds that lower. Those states were tested for stability only in that functional, from which the others start. The d⁰ molecules of Cr, Ru and Os were tested too, unless a doubt says otherwise, but are taken as open shells only where all four functionals prefer that by 8 kJ/mol or more, since exact exchange favours it. Other singlet molecules are restricted and untested. r²SCAN has no exact exchange, and usually puts barriers too low. Spin–orbit coupling is left out, but for the levels of free O, OH and halogen atoms, which are from separate first-order PBE0 runs in our DFT code.", "CCSD(T)": "On restricted Hartree–Fock orbitals with a frozen core, in def2-TZVPP, plus MP2's change on going to def2-QZVPP. It isn't extrapolated to a complete basis. Transition metals' outer s and p shells, and the d shells of Ga to Br and In to I, are correlated in these valence bases with no counterpoise correction, which overbinds their saddles and complexes (by up to 26 kJ/mol, or 39%, in a few tests in MP2).", "thermal_terms": "Ideal gases at 1 bar, of rigid rotors with unscaled harmonic vibrations, each in one conformer. The entropy of modes under about 100 cm⁻¹ is damped by Grimme's formula. All the methods share these terms.", "rates": "Transition-state theory from the free reactants over each saddle, with Eckart's tunnelling. That is in series with their meeting, as hard spheres 5 Å across, and with the products' parting, by detailed balance with such a meeting (or for a single product, with its falling apart at kT/h). They're forward rates, in the limit of high pressure, with any complex in a steady state. An error of 10 kJ/mol changes one eightfold at 300 °C. The shared entropies' error can be tenfold too, and isn't in the spread."}, "known_errors": ["Against measurements on small molecules, ωB97M-V missed three of our five marks. Its reaction enthalpies are off by 7 kJ/mol on average (8%) in 27 cases with no transition metal, which passed, and by 20 (24%) in 14 with one, which missed. Its 16 rates of abstraction are off threefold on average, which passed. Its 12 other rates are off twentyfold, and their changes between like cases by 106%, which missed. The worst are its only two of transition metals: Ti(NMe2)4 with NH3 is ten million times too slow, for no known reason, and Fe(CO)4 with H2, which changes spin, 20,000 times too fast. Its 20 activation energies are off by 7 kJ/mol (42%), which missed. In that order CCSD(T), which lacks that Ti case, is off by 6%, 16%, elevenfold, eightfold and 21%. Four more cases have no calculated rate. Nearly all the rates are of silanes and germanes, and none is of Mo, W, Ru, Rh or Ir, nor of an exchange between centres, a silylation, an addition to an oxo or a transfer of O.", "In 47 random cases with a rate, most of them small, a separate search from other random starts gave one over ten times higher in 1 (2%), by 300,000 times, and over ten times lower in 2.", "DFT refines only the potential's lowest saddle for a stage, unless that fails. "], "molecules": {"GaF3": {"spin": "singlet", "reacting_bonds": ["Ga–F 1.73 Å, order 1.06"], "charges_e": ["Ga +0.83"], "dipole_D": 0.02, "symmetry_number": 6}, "HCl": {"spin": "singlet", "reacting_bonds": ["H–Cl 1.28 Å, order 0.99"], "dipole_D": 1.26, "symmetry_number": 1}, "GaClF2": {"spin": "singlet", "reacting_bonds": ["Ga–Cl 2.09 Å, order 1.22"], "charges_e": ["Ga +0.72"], "dipole_D": 0.96, "symmetry_number": 2}, "HF": {"spin": "singlet", "reacting_bonds": ["H–F 0.93 Å, order 0.97"], "dipole_D": 1.9, "symmetry_number": 1}}, "reaction_enthalpy_at_298_K_kJ_mol": {"ωB97M-V": -33.1, "PW6B95-D3(BJ)": -34.4, "PBE0-D3(BJ)": -37.4, "r²SCAN-D4": -31.4, "CCSD(T)": -33.6, "range": "6.0 kJ/mol, 18% of their mean size", "signs": "agree"}, "of_which_zero_point_kJ_mol": 4.5, "reaction_entropy_at_298_K_J_mol_K": 6.9, "ωB97M-V_reaction_free_energy_at_1_bar_kJ_mol": {"100 °C": -35.6, "200 °C": -36.3, "300 °C": -37.1, "400 °C": -37.8}, "paths": [{"whole_spin": "singlet", "tries": 192, "path": "The lowest found. A lower one may exist.", "stages": [{"saddle_between": "the reactants' complex and the products' complex, by descents in DFT", "imaginary_mode_cm-1": "544i", "enthalpy_over_the_free_reactants_at_298_K_kJ_mol": {"ωB97M-V": -34.3, "PW6B95-D3(BJ)": -33.6, "PBE0-D3(BJ)": -41.8, "r²SCAN-D4": -50.6, "CCSD(T)": -30.5, "range": "20.1 kJ/mol, 53% of their mean size", "signs": "agree"}, "of_which_zero_point_kJ_mol": 1.5, "entropy_at_298_K_J_mol_K": -134.8, "parting": ["Ga–F 1.86 Å, order 0.69", "H–Cl 1.44 Å, order 0.66"], "forming": ["Ga–Cl 2.36 Å, order 0.58", "H–F 1.35 Å, order 0.25"], "charge_on_the_first_reactants_atoms_e": -0.13, "structure_Å": "Ga 0.00 0.00 0.00; F 0.35 1.17 -1.23; F -1.35 -1.08 -0.09; F 1.52 -0.76 0.76; Cl 0.14 0.99 2.14; H 1.16 0.04 1.79"}], "lowest_complexes_found": [{"what": "the products' complex", "enthalpy_over_the_free_reactants_at_298_K_kJ_mol": {"ωB97M-V": -84.5, "PW6B95-D3(BJ)": -81.8, "PBE0-D3(BJ)": -85.1, "r²SCAN-D4": -88.0, "range": "6.2 kJ/mol, 7% of their mean size", "signs": "agree"}, "entropy_at_298_K_J_mol_K": -112.0, "parting": ["Ga–F 2.15 Å, order 0.30", "H–Cl 3.77 Å, order 0.00"], "forming": ["Ga–Cl 2.10 Å, order 1.19", "H–F 0.95 Å, order 0.88"], "charge_on_the_first_reactants_atoms_e": -0.06}, {"what": "the reactants' complex", "enthalpy_over_the_free_reactants_at_298_K_kJ_mol": {"ωB97M-V": -45.3, "PW6B95-D3(BJ)": -43.1, "PBE0-D3(BJ)": -45.2, "r²SCAN-D4": -50.7, "range": "7.6 kJ/mol, 16% of their mean size", "signs": "agree"}, "entropy_at_298_K_J_mol_K": -109.6, "parting": ["Ga–F 1.76 Å, order 0.97", "H–Cl 1.29 Å, order 0.94"], "forming": ["Ga–Cl 2.52 Å, order 0.35", "H–F 2.45 Å, order 0.00"], "charge_on_the_first_reactants_atoms_e": -0.27}]}], "rates": {"°C": [100, 200, 300, 400], "log10_rate_constant_cm3_per_molecule_and_s": {"ωB97M-V": [-9.5, -9.7, -10.1, -10.4], "PW6B95-D3(BJ)": [-9.5, -9.8, -10.2, -10.5], "PBE0-D3(BJ)": [-9.4, -9.4, -9.6, -9.9], "r²SCAN-D4": [-9.4, -9.3, -9.4, -9.5], "CCSD(T)": [-9.6, -10.0, -10.4, -10.7], "range": [0.2, 0.7, 1.0, 1.2]}, "ωB97M-V_log10_chance_per_collision": [-0.1, -0.4, -0.8, -1.2], "ωB97M-V_limited_at_300_°C_by": "a saddle", "ωB97M-V_tunnelling_factor_at_the_highest_saddle": [1.0, 1.0, 1.0, 1.0]}, "doubts": ["Some of these results are doubtful; see the notes after them."], "notes_on_the_results": {"doubts": ["Its highest saddle lies below the free reactants in electronic energy, where transition-state theory overstates the rate. No barrier was sought on the way into the complex before it."]}, "run_times": ["search over shapes, conformers and spins, with the learned potential OrbMol-v2, 4 runs (2 to 4 atoms): 10 to 18 s each on 4 vCPUs (AMD EPYC, Intel Xeon).", "ωB97X-D3(BJ) relaxations and vibrations, and single points in four functionals, in PySCF, 4 runs (2 to 4 atoms): 8 to 106 s each on 4 vCPUs (AMD EPYC, Intel Xeon).", "search for a reaction's path, with the learned potential OrbMol-v2, 2 runs (6 atoms): 61 to 137 s each on 16 vCPUs (AMD EPYC, Intel Xeon).", "ωB97X-D3(BJ) saddle search and vibrations, and single points in four functionals, in PySCF (6 atoms): 406 s on 8 vCPUs (AMD EPYC).", "ωB97X-D3(BJ) relaxation of a complex, its vibrations, and single points in four functionals, in PySCF, 2 runs (6 atoms): 162 to 195 s each on 8 vCPUs (AMD EPYC).", "CCSD(T) in a triple-zeta basis, and MP2 in that and a quadruple-zeta one, in PySCF, 2 runs (4 to 6 atoms): 58 to 218 s each on 8 vCPUs (AMD EPYC).", "CCSD(T) in a triple-zeta basis, and MP2 in that and a quadruple-zeta one, in PySCF, 3 runs (2 to 4 atoms): 4 to 91 s each on 4 vCPUs (AMD EPYC, Intel Xeon)."]}